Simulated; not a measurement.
{"series": "Core-level shifts of Na in rock-salt MgO", "what_changes": "its site, its partner and the charge", "about": "These values are gathered from the members' own records, and the series may have further members that aren't given here. A pair of members is compared in the methods that have both. The methods disagree on it if two put it in opposite orders, each by more than any stated margin, and it's otherwise too close to tell if one is within that margin. Signs are counted likewise. A percentage is null where the mean size is within the margin. Agreement between methods doesn't show that they're right.", "quantities": [{"quantity": "its Na 1s shift, against the line of Na_Mg(-1) in the same crystal, in eV", "methods_and_checks": ["Each is a ΔSCF shift in VASP, with a whole core hole, on r²SCAN's structure in a cell of 160 sites, and is positive for a higher binding energy. A small v is a vacancy. This method missed its lab check: r²SCAN's shifts of hosts' atoms were a mean 56% off those measured for the same bonds at surfaces, at interfaces and in films, mostly too large at charged defects and too small at neutral ones, and its shifts of guests were 89% off. That of Si–H in silicon had the wrong sign, and no metal's line was checked."], "members": [{"member": "Al_Mg–Na_Mg(0)", "note": "The Na has 6 O at 2.21 to 2.22 Å.", "r²SCAN": 0.42, "HSE06": 0.41, "PBEsol": 0.4}, {"member": "B_Mg–Na_Mg(0)", "note": "The Na has 6 O at 2.15 to 2.24 Å and 1 B at 2.44 Å.", "r²SCAN": 0.88, "HSE06": 0.87, "PBEsol": 0.84}, {"member": "F_O–Na_Mg(0)", "note": "The Na has 5 O at 2.19 to 2.21 Å and 1 F at 2.22 Å.", "r²SCAN": 0.86, "HSE06": 0.86, "PBEsol": 0.83}, {"member": "Ga_Mg–Na_Mg(0)", "note": "The Na has 6 O at 2.20 to 2.22 Å.", "r²SCAN": 0.46, "HSE06": 0.46, "PBEsol": 0.44}, {"member": "Na_Mg–H_i(0)", "note": "The Na has 1 H at 1.79 Å and 6 O at 2.09 to 2.35 Å.", "r²SCAN": 0.9, "HSE06": 0.9, "PBEsol": 0.88}, {"member": "Na_Mg–Sc_Mg(0)", "note": "The Na has 6 O at 2.19 to 2.24 Å.", "r²SCAN": 0.51, "HSE06": 0.51, "PBEsol": 0.5}, {"member": "Na_Mg–Ti_Mg(+1)", "note": "The Na has 6 O at 2.18 to 2.24 Å.", "r²SCAN": 0.95, "HSE06": 0.94, "PBEsol": 0.92}, {"member": "Na_Mg–v_O(+1)", "note": "The Na has 5 O at 2.17 to 2.21 Å.", "r²SCAN": 1.49, "HSE06": 1.53, "PBEsol": 1.43}, {"member": "Na_Mg–v_O(-1)", "note": "The Na has 5 O at 2.22 to 2.24 Å.", "r²SCAN": -0.18, "HSE06": -0.17, "PBEsol": -0.14}], "agreement": {"margin": 0.1, "all methods": {"on_each_member's_sign": {"agree": 9, "disagree": 0}, "on_each_pair's_order": {"agree": 27, "disagree": 0, "too_close_to_tell": 9}}, "HSE06 against r²SCAN": {"on_each_member's_sign": {"agree": 9, "disagree": 0}, "on_each_pair's_order": {"agree": 27, "disagree": 0, "too_close_to_tell": 9}, "mean_difference": 0.00222, "mean_absolute_difference_as_percent_of_the_mean_size": 1.2, "mean_absolute_difference_in_changes_between_members_as_percent_of_their_mean_size": 2.9}, "PBEsol against r²SCAN": {"on_each_member's_sign": {"agree": 9, "disagree": 0}, "on_each_pair's_order": {"agree": 27, "disagree": 0, "too_close_to_tell": 9}, "mean_difference": -0.0211, "mean_absolute_difference_as_percent_of_the_mean_size": 4.1, "mean_absolute_difference_in_changes_between_members_as_percent_of_their_mean_size": 5.5}}}]}